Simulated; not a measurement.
{"material": "Pm-3m YPd₃(110) on Pnma YScO₃(001)", "family": "metals on semiconductors and insulators", "design": {"substrate": "YScO3", "film": "YPd3", "fit": 1}, "method": "One abrupt interface between two stoichiometric slabs in vacuum, at 0 K, with the film strained to the substrate. Indices are on the axes of each space group's standard setting. Each crystal was relaxed beforehand in r²SCAN+rVV10 in VASP. The learned potential PET-MAD ranked its faces and endings, and with D3 chose the arrangement, and but for magnetic metals and some other magnets set the film's thinning and inner displacements and each slab's far face, which DFT holds as they are. r²SCAN+rVV10 in our DFT code (PAW, 480 eV, dipole correction) relaxed up to 6 Å on each side of the interface, and the same atoms of each slab alone, for up to three pairs of endings. The values are those of the pair with the highest work of separation less the cost of its two cuts, which is the potential's less what the bare slabs gain in DFT. That pair's bare film is then compared, by its shape, with a table, made once beforehand, of the substrates that this library's calculations relaxed for the same cut of its face. Here the most like of them lies clearly above the lowest in a cell that tiles this one, of those with no more paired anions. So the film is also started from that lowest slab, strained to fit, and relaxed and run in the same way as the search's. It ends 0.12 J/m² lower, so the work of separation, the film's bare levels and the dipole are that film's. Band edges are those of the unstrained bulk crystals in HSE06, plus any spin–orbit shift, lined up by the atoms' potentials in each slab's middle, and followed to the interface along any field there. The spin–orbit shifts of YScO₃ are from r²SCAN in VASP.", "check_against_measurements": {"summary": "The barriers were compared with published measurements on 249 pairs, whatever face was measured and with a pair's two barriers related by its measured gap, and were 0.45 eV off for electrons and 0.53 for holes (root mean square), with the largest misses on wide gaps. Their differences between two substrates under one metal beat predicting none, though for electrons only narrowly without the gaps of over 5 eV, but those between two metals on one substrate didn't: they were 0.44 eV off against 0.38, though 70% of those measured at 0.2 eV or more had the right sign. The works were compared with those of 62 pairs, mostly from liquid drops on ceramics or glass and then raised by 28% (the median by which the solid metals' calculated surface energies exceed their liquids' measured surface tensions), and were 0.76 J/m² too high on average, most of all on nitrides, SiC and diamond, and their differences were worse than predicting none (1.04 against 0.54 J/m²). The dipole is unchecked. Where two metals' barriers were calculated to differ by 0.65 eV or more, the measured difference was typically a third of that, so a ranking of metals is the calculation's, and may not hold in real contacts. The 25 electron barriers that were calculated at 0.6 eV or less, with 1.5 eV or more for holes, were 0.5 eV too low on average. About a fifth of the library was added after this comparison: most of its magnets, ordered alloys and semimetals, every crystal of over 24 atoms, and those with Pr, Nd or a noble gas. Eleven electron barriers with those metals, seven of them Cr's, were then 0.77 eV off, or 0.43 without Cr on BN, which was 2.2 eV too low. Three more were stopped unfinished.", "properties": {"electron barrier": {"bar": "missed, with an error in a change of substrate of 0.63 eV, against a bar of 0.40 and 1.31 for predicting no change", "least_change_taken_as_resolved": "0.65 eV"}, "hole barrier": {"bar": "missed, with an error in a change of substrate of 0.80 eV, against a bar of 0.40 and 1.71 for predicting no change", "least_change_taken_as_resolved": "0.8 eV"}}, "failed": {"a barrier's change between two metals on one substrate": "an error of 0.44 eV, against a bar of 0.40 and 0.38 for predicting no change", "work of separation": "an error in a change of 1.04 J/m², against a bar of 0.45 and 0.54 for predicting no change"}}, "known_limit": "Against measurements of liquid metals on crystals with a gap, this method's works of separation did worse than predicting no change. They are those of ideal, clean faces, and can be many times the measured ones, above all on diamond, SiC and nitrides.", "warnings": ["Nothing tests how far the two crystals would react in time, or whether this interface could be grown. Other faces, endings or oxygen contents can give very different values."], "caution": "Some of these results are doubtful; see the notes after them.", "substrate": {"formula": "YScO3", "space_group": "Pnma", "lattice_lengths_A": [5.715, 7.888, 5.417], "face": "(001)", "cells_in_the_ending": 1, "outer_planes_before_relaxing": "O₂, O at 0.3 Å, Y₂Sc₂ at 1.0 Å, O at 1.7 Å", "on_the_relaxed_bare_face": "each element's outermost atom lies at a depth of 0.0 Å for O, 0.7 Å for Y and 0.8 Å for Sc", "hse06_gap_eV": 6.29, "r2scan_rvv10_gap_without_spin_orbit_coupling_eV": 5.03, "spin_orbit_coupling_included": true, "bare_ionisation_energy_eV": 6.72, "bare_electron_affinity_eV": 0.43}, "film": {"formula": "YPd3", "space_group": "Pm-3m", "lattice_lengths_A": [4.083, 4.083, 4.083], "face": "(110)", "cells_in_the_ending": 1, "outer_planes_before_relaxing": "Pd, YPd at 1.4 Å, Pd₂ at 2.9 Å (the cut goes through a plane of Pd₂, and leaves it partly filled, with Pd)", "on_the_relaxed_bare_face": "each element's outermost atom lies at a depth of 0.0 Å for Pd and 1.3 Å for Y", "note": "The lattice lengths are the unstrained crystal's, and the bare levels the strained film's.", "bare_work_function_eV": 4.09}, "fit": "2 cells of YPd₃(110) on 1 of YScO₃(001), with [1-10] along [100], in 45.1 Å² and 102 atoms; the film is strained by −1.0% and −3.4% in the plane and +2.4% along its normal", "values": {"electron_barrier_eV": 2.91, "hole_barrier_eV": 3.38, "work_of_separation_J_per_m2": 2.05, "shortest_distance_across_A": 2.17, "interface_dipole_eV": 0.75}, "standard_errors": {}, "definitions": {"electron_barrier_eV": "The substrate's conduction edge less the Fermi level.", "hole_barrier_eV": "The Fermi level less the substrate's valence edge.", "work_of_separation_J_per_m2": "The energy to part the interface into two relaxed slabs, with the film still strained.", "shortest_distance_across_A": "The shortest distance between an atom of the substrate and one of the film.", "interface_dipole_eV": "How far joining raises the film's levels against the substrate's, from where a common vacuum level puts them."}, "search": ["the learned potential PET-MAD, with D3's dispersion, relaxed 32 placings of 3 pairs of endings, and has a work of separation of 2.22 J/m² for this one, against its own bare slabs", "YScO₃ ends, before relaxing and in one cell of its face, in O₂, O at 0.3 Å, Y₂Sc₂ at 1.0 Å, O at 1.7 Å", "YPd₃ ends, before relaxing and in one cell of its face, in Pd, YPd at 1.4 Å, Pd₂ at 2.9 Å (the cut goes through a plane of Pd₂, and leaves it partly filled, with Pd)"], "other_endings": ["with YPd₃ ending in YPd, Pd₂ at 1.4 Å, YPd at 2.9 Å, the search's own cells rank 0.25 J/m² behind in the same DFT, and that pair was taken no further", "with YPd₃ ending in Pd₂, YPd at 1.4 Å, Pd₂ at 2.9 Å, the search's own cells rank 0.47 J/m² behind in the same DFT, and that pair was taken no further"], "bonding": "shortest distance across 2.17 Å (Pd–O, the film's atom first); contacts within 1.17 times their covalent radii and 0.7 Å of both atoms' shortest: Pd–O 2.2 per nm² at 2.17 Å, Y–O 4.4 per nm² at 2.20 Å, Pd–Y 2.2 per nm² at 2.74 Å, Pd–Sc 8.9 per nm² at 2.98–3.47 Å", "structure": {"cell_A": [[5.715, 0.0, 0.0], [0.0, 7.888, 0.0], [0.0, 0.0, 44.8]], "symbols": "O O O Y Sc Sc Y O O O O O O Y Sc Sc Y O O O O O O Y Sc Sc Y O O O O O O Y Sc Sc Y O O O O O O Y Sc Sc Y O O O O O O Y Sc Sc Y O O O O O O Y Sc Sc Y O O O Pd Y Pd Pd Pd Y Pd Pd Pd Y Pd Pd Pd Y Pd Pd Pd Y Pd Pd Pd Y Pd Pd Pd Y Pd Pd Pd Y Pd Pd", "substrate_atoms": 70, "positions_from_the_learned_potential_A": [[2.09, 3.76, 7.21], [2.09, 0.18, 7.21], [0.33, 5.92, 7.47], [3.08, 1.97, 7.95], [0.22, 7.85, 8.0], [0.22, 3.98, 7.99], [2.61, 5.92, 7.98], [5.35, 1.97, 8.24], [4.06, 4.49, 9.06], [4.07, 7.34, 9.06], [1.08, 4.36, 9.75], [1.09, 7.46, 9.75], [2.53, 1.97, 10.02], [5.36, 5.91, 10.53], [2.9, 7.87, 10.7], [2.9, 3.96, 10.7], [0.38, 1.97, 10.81], [3.2, 5.92, 11.4], [4.61, 3.38, 11.74], [4.61, 0.57, 11.74], [1.76, 3.41, 12.37], [1.76, 0.53, 12.37], [0.33, 5.92, 12.69], [3.22, 1.97, 13.29], [0.0, 0.0, 13.39], [0.0, 3.94, 13.39], [2.49, 5.92, 13.5], [5.39, 1.97, 14.1], [3.96, 4.48, 14.42], [3.96, 7.36, 14.42], [1.1, 4.48, 15.08], [1.1, 7.36, 15.08], [2.53, 1.97, 15.4], [5.35, 5.92, 16.0], [2.86, 0.0, 16.1], [2.86, 3.94, 16.1], [0.36, 1.97, 16.21], [3.18, 5.92, 16.81], [4.61, 3.41, 17.13], [4.61, 0.53, 17.13], [1.76, 3.41, 17.79], [1.76, 0.53, 17.79], [0.33, 5.92, 18.11], [3.22, 1.97, 18.71], [0.0, 0.0, 18.81], [0.0, 3.94, 18.81], [2.49, 5.92, 18.91], [5.39, 1.97, 19.51], [3.96, 4.48, 19.84], [3.96, 7.36, 19.84], [1.1, 4.5, 20.48], [1.09, 7.34, 20.48], [2.51, 1.97, 20.84], [5.35, 5.92, 21.42], [2.83, 0.01, 21.48], [2.83, 3.93, 21.48], [0.32, 1.97, 21.68], [3.17, 5.92, 22.11], [4.58, 3.47, 22.55], [4.59, 0.46, 22.55], [1.67, 3.44, 23.17], [1.69, 0.48, 23.18], [0.29, 5.91, 23.66], [3.14, 1.97, 24.1], [5.63, 0.0, 24.3], [5.63, 3.94, 24.29], [2.62, 5.93, 24.18], [5.4, 1.97, 24.72], [3.7, 4.2, 25.12], [3.71, 7.64, 25.13], [4.13, 1.97, 37.59], [0.17, 0.0, 36.46], [2.96, 0.0, 36.2], [1.55, 1.97, 34.87], [4.48, 1.97, 34.86], [3.03, 0.0, 33.38], [0.17, 0.0, 33.43], [4.45, 1.97, 31.93], [1.59, 1.97, 31.93], [0.18, 7.89, 30.51], [3.03, 7.87, 30.42], [1.67, 1.97, 28.97], [4.38, 1.98, 29.01], [3.05, 7.87, 27.21], [0.1, 0.06, 27.75], [1.12, 1.97, 26.31], [4.13, 5.92, 37.59], [0.17, 3.95, 36.46], [2.96, 3.95, 36.2], [1.55, 5.92, 34.87], [4.48, 5.92, 34.86], [3.03, 3.95, 33.38], [0.17, 3.95, 33.43], [4.45, 5.92, 31.93], [1.59, 5.92, 31.93], [0.18, 3.94, 30.5], [3.03, 3.96, 30.42], [1.64, 5.92, 28.94], [4.41, 5.92, 28.95], [3.05, 3.97, 27.2], [0.1, 3.9, 27.74], [0.87, 5.92, 26.33]], "relaxed_positions_A": [[2.09, 3.76, 7.21], [2.09, 0.18, 7.21], [0.33, 5.92, 7.47], [3.08, 1.97, 7.95], [0.22, 7.85, 8.0], [0.22, 3.98, 7.99], [2.61, 5.92, 7.98], [5.35, 1.97, 8.24], [4.06, 4.49, 9.06], [4.07, 7.34, 9.06], [1.08, 4.36, 9.75], [1.09, 7.46, 9.75], [2.53, 1.97, 10.02], [5.36, 5.91, 10.53], [2.9, 7.87, 10.7], [2.9, 3.96, 10.7], [0.38, 1.97, 10.81], [3.2, 5.92, 11.4], [4.61, 3.38, 11.74], [4.61, 0.57, 11.74], [1.76, 3.41, 12.37], [1.76, 0.53, 12.37], [0.33, 5.92, 12.69], [3.22, 1.97, 13.29], [0.0, 0.0, 13.39], [0.0, 3.94, 13.39], [2.49, 5.92, 13.5], [5.39, 1.97, 14.1], [3.96, 4.48, 14.42], [3.96, 7.36, 14.42], [1.1, 4.48, 15.08], [1.1, 7.36, 15.08], [2.53, 1.97, 15.4], [5.35, 5.92, 16.0], [2.86, 0.0, 16.1], [2.86, 3.94, 16.1], [0.36, 1.97, 16.21], [3.18, 5.92, 16.81], [4.61, 3.41, 17.13], [4.61, 0.53, 17.13], [1.76, 3.41, 17.79], [1.76, 0.53, 17.79], [0.33, 5.92, 18.11], [3.22, 1.97, 18.71], [0.0, 0.0, 18.81], [0.0, 3.94, 18.81], [2.49, 5.92, 18.91], [5.39, 1.97, 19.51], [3.96, 4.48, 19.84], [3.96, 7.36, 19.84], [1.1, 4.5, 20.48], [1.1, 7.34, 20.48], [2.52, 1.97, 20.83], [5.35, 5.92, 21.42], [2.83, 0.01, 21.48], [2.83, 3.93, 21.48], [0.33, 1.97, 21.69], [3.16, 5.92, 22.12], [4.6, 3.5, 22.53], [4.6, 0.44, 22.53], [1.68, 3.44, 23.17], [1.68, 0.5, 23.17], [0.29, 5.92, 23.67], [3.14, 1.97, 24.12], [5.61, 0.0, 24.27], [5.61, 3.94, 24.27], [2.61, 5.92, 24.2], [5.39, 1.97, 24.66], [3.7, 4.19, 25.13], [3.7, 7.65, 25.13], [4.15, 1.97, 37.58], [0.2, 0.0, 36.45], [2.99, 0.0, 36.18], [1.58, 1.97, 34.86], [4.5, 1.98, 34.85], [3.05, 0.0, 33.36], [0.2, 0.0, 33.41], [4.47, 1.97, 31.91], [1.62, 1.97, 31.91], [0.2, 7.89, 30.5], [3.05, 7.87, 30.4], [1.7, 1.97, 28.93], [4.42, 1.97, 29.01], [3.11, 7.86, 27.24], [0.14, 0.05, 27.73], [1.13, 1.97, 26.26], [4.15, 5.92, 37.58], [0.2, 3.95, 36.45], [2.99, 3.95, 36.18], [1.58, 5.92, 34.86], [4.5, 5.92, 34.85], [3.05, 3.95, 33.36], [0.2, 3.95, 33.41], [4.47, 5.92, 31.91], [1.62, 5.92, 31.91], [0.2, 3.94, 30.5], [3.05, 3.97, 30.4], [1.66, 5.92, 28.9], [4.44, 5.92, 28.94], [3.11, 3.97, 27.24], [0.14, 3.89, 27.73], [0.85, 5.92, 26.29]], "largest_force_eV_per_A": 0.016}, "notes_on_the_results": {"warnings": ["Alone, the slab of YPd₃ has rearranged, moving an atom of Pd by 2.8 Å. Its bare levels are that slab's, and the work is measured against it.", "The joined cell is the search's own, and wasn't started again from the lower bare film, so it may not be the lowest. A lower one would have a higher work, and could have another line-up and dipole.", "The comparison with measurements had each search's own bare slabs and joined cell, so it doesn't test a work that is found this way."]}, "run_times": ["structure search with the learned potential PET-MAD and D3 (102 atoms): 278 s on 16 vCPUs (AMD EPYC).", "r²SCAN+rVV10 potentials and edges of a bulk crystal in our DFT code (20 atoms): 13 s on 16 vCPUs (AMD EPYC).", "HSE06 band edges of a bulk crystal in our DFT code (20 atoms): 14 s on 60 vCPUs (AMD EPYC).", "r²SCAN+rVV10 relaxation of a slab in our DFT code, 7 runs (32 to 102 atoms): 29 to 817 s each on 16 vCPUs (AMD EPYC, Intel Xeon).", "r²SCAN+rVV10 single point of a slab in our DFT code, 7 runs (32 to 102 atoms): 17 to 280 s each on 16 vCPUs (AMD EPYC, Intel Xeon).", "r²SCAN+rVV10 relaxation of the film that starts from the table's slab in our DFT code (32 atoms): 40 s on 16 vCPUs (Intel Xeon).", "r²SCAN+rVV10 single point of the film that starts from the table's slab in our DFT code (32 atoms): 75 s on 16 vCPUs (Intel Xeon).", "HSE06 band edges of YScO₃, at listed points and over the zone, in our DFT code (20 atoms): 14 s on 16 vCPUs (AMD EPYC)."]}